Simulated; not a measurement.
{"formula": "SrCu7Zn5", "space_group": "Imm2", "property": "plasma frequency and Fermi velocity", "method": {"name": "r²SCAN", "program": "The DFT code and BoltzTraP2 26.3.1", "known_error": "In our tests on 28 metals, its plasma frequencies missed the measured ones by 13% in the median and were mostly too high, most of all in the magnets Fe and FeSn, at 1.7 and 2.6 times the measured."}, "notes": ["BoltzTraP2 interpolated the bands from 1408 irreducible k-points. The sums over the Fermi surface are at 300 K, without spin–orbit coupling. The plasma frequency is Drude's, unscreened. All electrons are taken to have one mean free path λ, which isn't calculated. Correlations that make electrons heavier are left out."], "values": {"plasma_frequency_eV": 5.64, "rms_fermi_velocity_1e5_m_per_s": 7.49, "resistivity_times_mean_free_path_1e-16_ohm_m2": 12.2, "lowest_plasma_frequency_eV": 5.29, "highest_plasma_frequency_eV": 5.96, "resistivity_times_mean_free_path_along_best_axis_1e-16_ohm_m2": 10.9, "resistivity_times_mean_free_path_along_worst_axis_1e-16_ohm_m2": 13.7}, "structure": {"cell": {"a": 4.865, "b": 8.803, "c": 8.758}, "sites": [["Sr", "2a", 0, 0, 0], ["Cu", "2a", 0, 0, 0.3611], ["Cu", "2a", 0, 0, 0.644], ["Cu", "2b", 0, 0.5, 0.2584], ["Cu", "4d", 0, 0.2538, 0.5047], ["Cu", "4d", 0, 0.358, 0.0057], ["Zn", "2b", 0, 0.5, 0.7472], ["Zn", "8e", 0.2489, 0.2532, 0.2547]], "relaxed_in": "r²SCAN", "starting_structure": "a guess, made by putting other elements into a known structure and scaling its cell"}, "ground_state": {"method": "r²SCAN", "program": "dft", "energy_above_hull_meV_per_atom": 71, "magnetic_order": "none"}, "notes_on_the_results": {"notes": ["The plasma frequency is 5.96 eV along b, 5.64 along c and 5.29 along a, with a root mean square of 5.64. On their own k-mesh, these sums have 0.31 states per eV and atom at the Fermi level.", "The resistivity times λ is 10.9 × 10⁻¹⁶ Ω m² along b, 12.4 along c and 13.7 along a, with a harmonic mean of 12.2."]}, "run_times": {"this_property": ["r²SCAN single point with band energies, 8 runs (13 atoms, 256 k-points): from 27 s (bands at 320 k-points) to 2.6 min (bands at 704 k-points) on 16 vCPUs, summing to 11 min.", "BoltzTraP2, band interpolation and Boltzmann transport, 4 runs (13 atoms, 7 bands): from 11 s (72 irreducible k-points) to 22 s (1,408 irreducible k-points) on 4 vCPUs (AMD EPYC), summing to 59 s.", "Together these used 2.9 vCPU-hours."]}}